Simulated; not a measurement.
{"title": "Diffusion of Cd through Ta₂C, as an interstitial", "series": ["Cd in conducting carbides, between the sites", "Guests in Ta₂C, between the sites"], "method": "Plane-wave PAW DFT in our DFT code, in a neutral periodic cell of the ideal crystal, of fixed size, at 0 K, with no zero-point energy or spin–orbit coupling. The learned potentials PET-MAD-S 1.6 and PET-OMat-S 1.0 proposed starting structures, and give none of the values. r²SCAN relaxed them with quicker settings: a 2×2×2 k-mesh, a smearing of 0.2 eV, coarser grids, larger cores for a host's late metals, and plane waves that fade out around 390 eV. r²SCAN's energies are single points at those structures, on a 6×6×6 mesh (interpolated from a coarser one) with that cutoff at 390 eV and a search for lower electronic and magnetic states, and are extrapolated from a smearing of 0.1 eV to none. PBEsol, RPBE and optB86b-vdW gave single points on the coarse mesh, with spin only where r²SCAN has moments and with those structures stretched to each one's own lattice, and take r²SCAN's correction for the mesh. Tantalum has 13 valence electrons.", "search": "As the barrier was high, each potential led a search of its own. In the one that is kept, the potential found 20 forms and tried 118 paths between them. Over both, r²SCAN made 43 relaxations, screened the saddles that could matter by single points, and made 21 climbing-image elastic bands, from bent starts. No saddle's vibrations were calculated. The search lets the guest push out a host atom that stays near, but adds no other defect to the ideal crystal. This is diffusion through the perfect lattice, while in a real film grain boundaries are often much faster.", "definitions": "The migration barrier is the highest saddle of the lowest path found on which the guest can travel without end, over the defect's lowest form. The highest saddle over the guest's own element is the solution energy plus the barrier. The guest comes from hexagonal close-packed Cd. The host's formation energy takes its carbon from diamond. A relaxation volume is by how much the defect would swell the crystal at a fixed shape (which the bulk modulus also assumes), and directions are on the conventional cell's three axes.", "known_errors": "Interstitials' barriers in compounds haven't been checked against measurements. In tests, a final mesh 1.6 times as dense moved 9 barriers by 0.01 eV on average (0.4% of their size, and 0.03 eV at most), and 21 vacancies' formation energies by 0.03 eV on average (1.4% of their size, and 0.13 eV at most). Cells of twice the size moved 14 barriers by 0.09 eV on average (3.0% of their size, and 0.39 eV at most), and 12 vacancies' formation energies by 0.07 eV on average (2.3% of their size, and 0.29 eV at most). VASP in our DFT code's place moved 7 barriers by 0.01 eV on average (0.3% of their size, and 0.02 eV at most), and 4 vacancies' formation energies by 0.01 eV on average (0.3% of their size, and 0.02 eV at most). The search can miss a lower path or form. Of 53 routes that a test searched again, twice as hard and with other potentials, 4 ended with a saddle or a resting form over 0.1 eV lower, and 2 with one that much higher, by up to 23% of the barrier. ", "host": {"name": "Ta₂C", "structure": "anti-CdI₂ type", "space_group": "P-3m1 (164)", "r²SCAN lattice constants, Å": [3.11, 3.11, 4.942], "r²SCAN bulk modulus, GPa": 270, "supercell": "108 sites, at least 11.85 Å from their images", "formation energy, eV per atom": {"r²SCAN": -0.73, "PBEsol": -0.67, "RPBE": -0.66, "optB86b-vdW": -0.66}, "r²SCAN mean Bader charges, e": {"Ta": 1.0, "C": -2.01}, "r²SCAN chemical potentials, in eV from the pure elements'": {"Ta-rich": {"Ta": 0.0, "C": -2.19}, "C-rich": {"Ta": -1.1, "C": 0.0}}}, "values": {"migration barrier, eV": {"r²SCAN": 3.54, "PBEsol": 3.52, "RPBE": 3.29, "optB86b-vdW": 3.48}, "solution energy, eV": {"r²SCAN": 8.81, "PBEsol": 8.09, "RPBE": 8.51, "optB86b-vdW": 8.09}, "highest saddle over the guest's own element, eV": {"r²SCAN": 12.35, "PBEsol": 11.6, "RPBE": 11.8, "optB86b-vdW": 11.56}, "directions": "That barrier is for travel within the (0 0 1) plane or any equivalent.", "migration barrier in all three dimensions (an upper bound), eV": {"r²SCAN": 4.09, "PBEsol": 4.32, "RPBE": 3.84, "optB86b-vdW": 4.19}, "with the guest never resting on a host atom's site": {"lowest such form over the lowest of all, eV": {"r²SCAN": 0.51, "PBEsol": 0.67, "RPBE": 0.49, "optB86b-vdW": 0.77}, "migration barrier from that form, eV": {"r²SCAN": 3.03, "PBEsol": 3.12, "RPBE": 2.94, "optB86b-vdW": 3.01}}, "agreement": "r²SCAN, PBEsol, RPBE and optB86b-vdW put the migration barrier from 3.29 to 3.54 eV, a spread of 7% of r²SCAN's value."}, "rates": {"about": "Each is log₁₀ of a rate in s⁻¹, as ν exp(−E/kT) with that functional's energy. ν is 3.7 THz, the frequency in a sine-shaped well of the limiting hop's r²SCAN height, length and mass. That leaves out the entropy and the number of equivalent hops, which can add two or more decades, and an error of 0.1 eV is 0.75 decades at 400 °C.", "one interstitial's passages over the highest saddle": {"100 °C": {"r²SCAN": -35.3, "PBEsol": -35.0, "RPBE": -31.9, "optB86b-vdW": -34.4}, "400 °C": {"r²SCAN": -14.0, "PBEsol": -13.8, "RPBE": -12.1, "optB86b-vdW": -13.5}, "800 °C": {"r²SCAN": -4.1, "PBEsol": -4.0, "RPBE": -2.9, "optB86b-vdW": -3.8}}}, "the lowest form, in r²SCAN": {"form": "The guest is on a site of C, 0.21 Å from its centre. An atom of C (2.6 Å from the guest) lies off the sites, 2.21 Å from an atom of Ta.", "guest's nearest atoms' distances, Å": {"Ta": [2.46, 2.46, 2.46, 2.54, 2.54, 2.54], "C": [2.59, 3.15, 3.15, 3.15, 3.15, 3.15, 3.15]}, "guest's Bader charge, e": -0.62, "guest's Bader volume, Å³": 16.1, "guest's moment, μB": 0.0, "relaxation volume, Å³": 20.4, "atoms around the guest (x y z from it, Å)": "Ta -1.84 -1.06 1.24; Ta 1.84 -1.06 1.24; Ta 0.00 2.13 1.24; Ta 1.71 0.99 -1.60; Ta -1.71 0.99 -1.60; Ta 0.00 -1.97 -1.60; C 0.00 0.00 -2.59; C 1.58 2.72 -0.20; C 3.14 0.00 -0.20; C -1.58 2.72 -0.20; C -3.14 0.00 -0.20; C 1.57 -2.72 -0.20; C -1.57 -2.72 -0.20"}, "the highest saddle, in r²SCAN": {"on a hop in which": "the guest moves 3.11 Å", "guest's nearest atoms' distances, Å": {"Ta": [2.22, 2.22, 2.73, 2.73, 2.73, 2.73]}, "guest's moment, μB": 0.0, "relaxation volume, Å³": 28.9, "atoms around the guest (x y z from it, Å)": "Ta 0.00 1.19 1.88; Ta 0.00 -1.19 -1.88; Ta 1.58 1.82 -1.28; Ta -1.58 1.82 -1.28; Ta 1.58 -1.82 1.28; Ta -1.58 -1.82 1.28; C -1.58 -0.01 -2.63; C 1.58 -0.01 -2.63; C -1.58 0.01 2.63; C 1.58 0.01 2.63; Ta -3.07 0.90 1.25; Ta 3.07 0.90 1.25; Ta -3.07 -0.90 -1.25; Ta 3.07 -0.90 -1.25"}, "path": {"about": "Energies here are r²SCAN's with the quicker settings, over form A, which is the lowest with the final ones. These hops can be repeated without end, and each round advances the guest by 1.56 Å along [1 0 0] on average.", "forms": {"A": {"energy, eV": 0.0, "form": "The guest is on a site of C, 0.21 Å from its centre. An atom of C (2.6 Å from the guest) lies off the sites, 2.21 Å from an atom of Ta."}, "B": {"energy, eV": 0.42, "form": "The guest lies off the sites, 2.17 Å from the nearest."}}, "hops": [{"from": "B", "to": "B", "in which": "the guest moves 3.11 Å", "top, eV": 3.46}]}, "run_times": ["r²SCAN relaxation of the perfect supercell, in our DFT code (108 atoms): 64 s on 16 vCPUs (AMD EPYC).", "r²SCAN single points at the full cutoff, on the fine mesh with a search for lower electronic states, and on the coarse mesh, in our DFT code (108 atoms): 641 s on 16 vCPUs (AMD EPYC).", "single points in PBEsol, RPBE, optB86b-vdW, in our DFT code (108 atoms): 114 s on 8 vCPUs (AMD EPYC).", "relaxations of a reference crystal or molecule in each functional, in our DFT code, 8 runs (1 to 8 atoms): 4 to 23 s each on 8 vCPUs (AMD EPYC, AMD EPYC 9755, Intel Xeon 6975P-C).", "a search for forms and paths with the learned potential PET-OMat-S 1.0, which only proposes structures, 2 runs (109 atoms): 1,320 to 1,375 s each on 8 vCPUs (AMD EPYC, Intel Xeon).", "a stretch of the search for the lowest path, which is many r²SCAN relaxations and elastic bands, in our DFT code, 2 runs (109 atoms): 197 to 349 s each on one H100.", "a search for forms and paths with the learned potential PET-MAD-S 1.6, which only proposes structures (109 atoms): 3,980 s on 8 vCPUs (AMD EPYC).", "r²SCAN single points at the full cutoff, on the fine mesh with a search for lower electronic states, and on the coarse mesh, in our DFT code, 6 runs (109 atoms): 27 to 42 s each on one H100.", "single points in PBEsol, RPBE, optB86b-vdW, in our DFT code (109 atoms): 28 s on one H100."]}